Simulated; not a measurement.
{"material": "F-43m InAs(111)A on R3m Sb₂TeSe₂(0001)", "family": "junctions of semiconductors and insulators", "design": {"substrate": "Sb2TeSe2", "film": "InAs", "fit": 1}, "method": "One abrupt interface between two stoichiometric slabs in vacuum, at 0 K, with the film strained to the substrate. Indices are on the axes of each space group's standard setting. Each crystal was relaxed beforehand in r²SCAN+rVV10 in VASP. The learned potential PET-MAD ranked its faces and endings, and with D3 chose the arrangement, and but for magnetic metals and some other magnets set the film's thinning and inner displacements and each slab's far face, which DFT holds as they are. r²SCAN+rVV10 in our DFT code (PAW, 480 eV, dipole correction) relaxed up to 6 Å on each side of the interface, and the same atoms of each slab alone, for up to three pairs of endings. The values are those of the pair with the highest work of separation less the cost of its two cuts, which is the potential's less what the bare slabs gain in DFT. Band edges are those of the unstrained bulk crystals in HSE06, plus any spin–orbit shift, lined up by the atoms' potentials in each slab's middle, and followed to the interface along any field there. The spin–orbit shifts of Sb₂TeSe₂ and InAs are HSE06's own, on that build. They're how far the whole zone's edges move, against the mean potential, when the coupling is turned on.", "check_against_measurements": {"summary": "The valence offsets were compared with published measurements on 103 pairs, whatever face was measured, and the conduction offsets on 40, many of them derived from measured gaps. They were 0.91 and 0.93 eV off (root mean square). Half of the valence offsets were within 0.38 eV, but 19 missed by over 1 eV, and the worst by 3.9 eV. Sorted afterwards, those with a face that is said to be made neutral by a partly filled plane, or with a warning of a field, did no better than predicting no change, and those with a gap of over 6 eV were about 1.2 eV off. The work and the dipole are unchecked. About a fifth of the library was added after this comparison: most of its magnets, ordered alloys and semimetals, every crystal of over 24 atoms, and those with Pr, Nd or a noble gas.", "properties": {"valence offset": {"bar": "missed, with a mean error in a change of 0.92 eV, against a bar of 0.35 and 1.76 for predicting no change", "least_change_taken_as_resolved": "0.95 eV"}, "conduction offset": {"bar": "missed, with a mean error in a change of 0.70 eV, against a bar of 0.35 and 1.42 for predicting no change", "least_change_taken_as_resolved": "0.95 eV"}}}, "known_limit": "Our DFT code often warns that a k-mesh, which is shifted off Γ, lacks the crystal's symmetry. For 107 bulk crystals with that warning, the HSE06 gaps were within 0.1 eV of VASP's. Its effect on the slabs is untested.", "warnings": ["Nothing tests how far the two crystals would react in time, or whether this interface could be grown. Other faces, endings or oxygen contents can give very different values."], "caution": "Some of these results are doubtful; see the notes after them.", "substrate": {"formula": "Sb2TeSe2", "space_group": "R3m", "lattice_lengths_A": [4.113, 4.113, 29.757], "face": "(0001)", "cells_in_the_ending": 1, "outer_planes_before_relaxing": "Te, Sb at 1.8 Å", "on_the_relaxed_bare_face": "each element's outermost atom lies at a depth of 0.0 Å for Te, 1.8 Å for Sb and 3.6 Å for Se", "hse06_gap_eV": 0.33, "r2scan_rvv10_gap_without_spin_orbit_coupling_eV": 0.57, "spin_orbit_coupling_included": true, "bare_ionisation_energy_eV": null, "bare_electron_affinity_eV": null}, "film": {"formula": "InAs", "space_group": "F-43m", "lattice_lengths_A": [6.088, 6.088, 6.088], "face": "(111)A", "cells_in_the_ending": 4, "outer_planes_before_relaxing": "In₃, As₄ at 0.9 Å", "on_the_relaxed_bare_face": "each element's outermost atom lies at a depth of 0.0 Å for In and 0.1 Å for As", "note": "The lattice lengths are the unstrained crystal's, and the bare levels the strained film's.", "hse06_gap_eV": 0.27, "r2scan_rvv10_gap_without_spin_orbit_coupling_eV": 0.12, "spin_orbit_coupling_included": true, "bare_ionisation_energy_eV": 4.17, "bare_electron_affinity_eV": 3.9}, "fit": "4 cells of InAs(111)A on 4 of Sb₂TeSe₂(0001), with [1-10] along [1-210], in 58.6 Å² and 116 atoms; the film is strained by −4.4% and −4.4% in the plane and +3.0% along its normal", "values": {"valence_offset_eV": null, "conduction_offset_eV": null, "work_of_separation_J_per_m2": 0.41, "shortest_distance_across_A": 3.22, "interface_dipole_eV": null, "alignment": null}, "standard_errors": {"valence_offset_eV": null, "conduction_offset_eV": null, "interface_dipole_eV": null}, "definitions": {"valence_offset_eV": "The film's valence edge less the substrate's.", "conduction_offset_eV": "The film's conduction edge less the substrate's.", "work_of_separation_J_per_m2": "The energy to part the interface into two relaxed slabs, with the film still strained.", "shortest_distance_across_A": "The shortest distance between an atom of the substrate and one of the film.", "interface_dipole_eV": "How far joining raises the film's levels against the substrate's, from where a common vacuum level puts them.", "standard_errors": "Rough allowances for tied endings, a field in a slab, charge in r²SCAN's bands or a semimetal's gap on the k-mesh. They aren't statistical, and leave out the method's own error."}, "search": ["the learned potential PET-MAD, with D3's dispersion, relaxed 32 placings of 2 pairs of endings, and has a work of separation of 0.43 J/m² for this one", "Sb₂TeSe₂ ends, before relaxing and in one cell of its face, in Te, Sb at 1.8 Å", "InAs(111)A is made neutral by a partly filled outer plane, and ends, before relaxing and in 4 cells of its face, in In₃, As₄ at 0.9 Å"], "other_endings": null, "bonding": "shortest distance across 3.22 Å (In–Te, the film's atom first); contacts within 1.17 times their covalent radii and 0.7 Å of both atoms' shortest: In–Te 5.1 per nm² at 3.22–3.23 Å", "structure": {"cell_A": [[8.227, 0.0, 0.0], [-4.113, 7.125, 0.0], [0.0, 0.0, 67.2]], "symbols": "Se Sb Se Sb Te Se Sb Se Sb Te Se Sb Se Sb Te Se Sb Se Sb Te Se Sb Se Sb Te Se Sb Se Sb Te Se Sb Se Sb Te Se Sb Se Sb Te Se Sb Se Sb Te Se Sb Se Sb Te Se Sb Se Sb Te Se Sb Se Sb Te In As As As As In In In In As As As As In In In In As As As As In In In In As As As As In In In In As As As As In In In In As As As As In In In In As As As As In In In", "substrate_atoms": 60, "positions_from_the_learned_potential_A": [[0.01, 2.37, 6.81], [2.06, 3.56, 8.3], [2.06, 1.19, 10.13], [0.0, 2.37, 11.98], [0.0, 0.0, 13.75], [2.06, 1.19, 16.74], [-0.0, 2.37, 18.25], [0.0, 0.0, 20.05], [2.06, 1.19, 21.9], [0.0, 2.37, 23.67], [0.0, 0.0, 26.66], [2.06, 1.19, 28.16], [-0.0, 2.37, 29.99], [4.07, 0.02, 31.86], [2.05, 1.19, 33.65], [-2.05, 5.94, 6.81], [0.0, 7.12, 8.3], [0.01, 4.75, 10.13], [-2.06, 5.94, 11.98], [-2.06, 3.56, 13.75], [0.0, 4.75, 16.74], [-2.06, 5.94, 18.25], [-2.06, 3.56, 20.05], [0.0, 4.75, 21.9], [-2.06, 5.94, 23.67], [-2.06, 3.56, 26.66], [-0.0, 4.75, 28.16], [-2.06, 5.94, 29.99], [2.05, 3.52, 31.85], [-0.0, 4.75, 33.57], [4.12, 2.37, 6.81], [-2.05, 3.56, 8.3], [6.18, 1.19, 10.13], [4.11, 2.37, 11.98], [4.11, 0.0, 13.75], [6.17, 1.19, 16.74], [4.11, 2.37, 18.25], [4.11, 0.0, 20.05], [6.17, 1.19, 21.9], [4.11, 2.37, 23.67], [4.11, 0.0, 26.66], [6.17, 1.19, 28.16], [4.11, 2.38, 29.99], [0.03, 0.01, 31.86], [6.17, 1.19, 33.57], [2.06, 5.94, 6.81], [-4.11, 7.12, 8.3], [4.12, 4.75, 10.13], [2.06, 5.94, 11.98], [2.06, 3.56, 13.75], [4.11, 4.75, 16.74], [2.06, 5.94, 18.25], [2.06, 3.56, 20.05], [4.11, 4.75, 21.9], [2.06, 5.94, 23.67], [2.06, 3.56, 26.66], [4.11, 4.75, 28.16], [2.06, 5.94, 29.98], [6.17, 3.56, 31.82], [4.11, 4.75, 33.57], [0.01, 4.77, 60.39], [2.01, 3.62, 58.82], [-1.96, 3.62, 58.8], [0.02, 0.02, 59.23], [0.02, 7.07, 58.81], [1.95, 1.14, 57.94], [6.31, 1.13, 57.95], [4.14, 4.91, 57.95], [0.03, 4.77, 57.48], [2.08, 1.21, 55.26], [6.19, 1.21, 55.26], [4.14, 4.78, 55.26], [0.02, 4.78, 54.99], [-2.04, 5.96, 54.2], [2.08, 5.96, 54.2], [4.13, 2.4, 54.2], [0.02, 2.4, 54.2], [-2.04, 5.96, 51.58], [2.08, 5.96, 51.58], [4.13, 2.4, 51.58], [0.02, 2.4, 51.58], [-2.04, 3.59, 50.58], [2.08, 3.59, 50.58], [4.13, 0.03, 50.58], [0.02, 0.03, 50.58], [-2.04, 3.59, 47.96], [2.08, 3.59, 47.96], [4.13, 0.03, 47.96], [0.02, 0.03, 47.96], [6.19, 1.21, 46.96], [2.08, 1.21, 46.96], [0.02, 4.78, 46.96], [4.13, 4.78, 46.96], [6.19, 1.21, 44.34], [2.08, 1.21, 44.34], [0.02, 4.78, 44.34], [4.13, 4.78, 44.34], [2.08, 5.96, 43.34], [-2.04, 5.96, 43.34], [0.02, 2.4, 43.34], [4.13, 2.4, 43.34], [2.08, 5.97, 40.69], [-2.04, 5.99, 40.74], [0.04, 2.4, 40.74], [4.12, 2.4, 40.74], [2.08, 3.57, 39.67], [-2.04, 3.59, 39.81], [0.04, 0.04, 39.67], [4.12, 0.04, 39.67], [2.07, 3.15, 37.05], [-2.04, 3.6, 37.18], [0.4, 0.26, 37.05], [3.75, 0.26, 37.05], [6.19, 1.03, 36.8], [3.96, 4.88, 36.81], [0.18, 4.88, 36.81]], "relaxed_positions_A": [[0.01, 2.37, 6.81], [2.06, 3.56, 8.3], [2.06, 1.19, 10.13], [0.0, 2.37, 11.98], [0.0, 0.0, 13.75], [2.06, 1.19, 16.74], [0.0, 2.37, 18.25], [0.0, 0.0, 20.05], [2.06, 1.19, 21.9], [0.0, 2.37, 23.67], [0.0, 0.0, 26.66], [2.06, 1.19, 28.16], [-0.01, 2.38, 30.02], [4.08, 0.02, 31.85], [2.04, 1.2, 33.66], [-2.05, 5.94, 6.81], [0.0, 7.12, 8.3], [0.01, 4.75, 10.13], [-2.06, 5.94, 11.98], [-2.06, 3.56, 13.75], [0.0, 4.75, 16.74], [-2.06, 5.94, 18.25], [-2.06, 3.56, 20.05], [0.0, 4.75, 21.9], [-2.06, 5.94, 23.67], [-2.06, 3.56, 26.66], [0.0, 4.75, 28.16], [-2.07, 5.94, 30.02], [2.05, 3.54, 31.85], [-0.02, 4.76, 33.6], [4.12, 2.37, 6.81], [-2.05, 3.56, 8.3], [6.18, 1.19, 10.13], [4.11, 2.37, 11.98], [4.11, 0.0, 13.75], [6.17, 1.19, 16.74], [4.11, 2.37, 18.25], [4.11, 0.0, 20.05], [6.17, 1.19, 21.9], [4.11, 2.37, 23.67], [4.11, 0.0, 26.66], [6.17, 1.19, 28.16], [4.11, 2.38, 30.02], [0.02, 0.02, 31.85], [6.15, 1.2, 33.6], [2.06, 5.94, 6.81], [-4.11, 7.12, 8.3], [4.12, 4.75, 10.13], [2.06, 5.94, 11.98], [2.06, 3.56, 13.75], [4.11, 4.75, 16.74], [2.06, 5.94, 18.25], [2.06, 3.56, 20.05], [4.11, 4.75, 21.9], [2.06, 5.94, 23.67], [2.06, 3.56, 26.66], [4.11, 4.75, 28.16], [2.05, 5.94, 29.99], [6.16, 3.57, 31.79], [4.1, 4.76, 33.6], [0.03, 4.76, 60.38], [2.03, 3.61, 58.81], [-1.94, 3.61, 58.79], [0.04, 0.01, 59.22], [0.03, 7.06, 58.8], [1.97, 1.13, 57.93], [6.33, 1.12, 57.94], [4.15, 4.9, 57.93], [0.05, 4.76, 57.46], [2.09, 1.2, 55.24], [6.21, 1.2, 55.25], [4.15, 4.77, 55.24], [0.04, 4.77, 54.97], [-2.02, 5.95, 54.19], [2.09, 5.95, 54.19], [4.15, 2.39, 54.19], [0.04, 2.39, 54.19], [-2.02, 5.95, 51.57], [2.09, 5.95, 51.57], [4.15, 2.39, 51.57], [0.04, 2.39, 51.57], [-2.02, 3.58, 50.57], [2.09, 3.58, 50.57], [4.15, 0.02, 50.57], [0.04, 0.02, 50.57], [-2.02, 3.58, 47.94], [2.09, 3.58, 47.94], [4.15, 0.02, 47.94], [0.04, 0.02, 47.94], [6.21, 1.2, 46.95], [2.09, 1.2, 46.95], [0.04, 4.77, 46.95], [4.15, 4.77, 46.95], [6.21, 1.2, 44.32], [2.09, 1.2, 44.32], [0.04, 4.77, 44.32], [4.15, 4.77, 44.32], [2.09, 5.95, 43.33], [-2.02, 5.95, 43.33], [0.04, 2.39, 43.33], [4.15, 2.39, 43.33], [2.06, 5.97, 40.67], [-2.04, 5.97, 40.73], [0.05, 2.38, 40.73], [4.13, 2.4, 40.73], [2.09, 3.58, 39.66], [-2.01, 3.58, 39.77], [0.03, 0.02, 39.66], [4.1, 0.05, 39.66], [2.1, 3.16, 37.02], [-1.98, 3.56, 37.13], [0.4, 0.21, 37.02], [3.68, 0.29, 37.02], [6.17, 0.98, 36.82], [4.02, 4.84, 36.82], [0.22, 4.91, 36.82]], "largest_force_eV_per_A": 0.028}, "notes_on_the_results": {"warnings": ["The slab of Sb₂TeSe₂ carries a field. The values are less sure for that.", "In the slab of Sb₂TeSe₂, the elements' potentials have shifted from the bulk's by amounts that differ by 0.32 eV, and their mean places its edges.", "Alone, the slab of Sb₂TeSe₂ has states deep in its gap, as a face that isn't fully reconstructed does. Its bare levels, the dipole and the work may therefore be far from a real surface's, and so may the line-up where the crystals hardly bond.", "Spin–orbit coupling may close or invert Sb₂TeSe₂'s gap, so its edges may be out by a few tenths of an eV.", "Alone, the slab of InAs has states deep in its gap, as a face that isn't fully reconstructed does. Its bare levels, the dipole and the work may therefore be far from a real surface's, and so may the line-up where the crystals hardly bond.", "The comparison with measurements had no search of the whole zone, and took every spin–orbit shift from r²SCAN, so it doesn't test how the edges of Sb₂TeSe₂ and InAs are found here."], "why_null": "Values of bare_ionisation_energy_eV, bare_electron_affinity_eV, interface_dipole_eV, valence_offset_eV, conduction_offset_eV, alignment and other_endings that aren't known to be sound are left out."}, "run_times": ["structure search with the learned potential PET-MAD and D3 (116 atoms): 201 s on 16 vCPUs (AMD EPYC).", "r²SCAN+rVV10 potentials and edges of a bulk crystal in our DFT code, 2 runs (2 to 5 atoms): 4 to 6 s each on 16 vCPUs (AMD EPYC).", "HSE06 band edges of a bulk crystal in our DFT code, 2 runs (2 to 5 atoms): 6 to 21 s each on 16 vCPUs (AMD EPYC, Intel Xeon).", "r²SCAN+rVV10 relaxation of a slab in our DFT code, 5 runs (56 to 116 atoms): 99 to 617 s each on 16 vCPUs (Intel Xeon).", "r²SCAN+rVV10 single point of a slab in our DFT code, 5 runs (56 to 116 atoms): 99 to 424 s each on 16 vCPUs (Intel Xeon).", "HSE06 band edges of Sb₂TeSe₂, at listed points and over the zone, in our DFT code (5 atoms): 22 s on 16 vCPUs (Intel Xeon).", "HSE06 band edges of Sb₂TeSe₂ over the zone, without and with spin–orbit coupling, each started from r²SCAN, in our DFT code (5 atoms): 251 s on 16 vCPUs (Intel Xeon).", "HSE06 band edges of InAs, at listed points and over the zone, in our DFT code (2 atoms): 9 s on 16 vCPUs (AMD EPYC).", "HSE06 band edges of InAs over the zone, without and with spin–orbit coupling, each started from r²SCAN, in our DFT code (2 atoms): 99 s on 16 vCPUs (Intel Xeon)."]}